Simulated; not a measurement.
{"material": "P6/mmm ScB₂(0001) on R-3 CaSnO₃(0001)", "family": "metals on semiconductors and insulators", "design": {"substrate": "CaSnO3 R-3", "film": "ScB2", "fit": 1}, "method": "One abrupt interface between two stoichiometric slabs in vacuum, at 0 K, with the film strained to the substrate. Each crystal was relaxed beforehand in r²SCAN+rVV10 in VASP. The learned potential PET-MAD ranked its faces and endings, and with D3 chose the arrangement, and but for a ferromagnet set the film's thinning and inner displacements and each slab's far face, which DFT holds as they are. r²SCAN+rVV10 in our DFT code (PAW, 480 eV, dipole correction) relaxed up to 6 Å on each side of the interface, and the same atoms of each slab alone, for up to three pairs of endings. The values are those of the pair with the highest work of separation less what its two cuts cost in the potential. Band edges are those of the unstrained bulk crystals in HSE06, plus any spin–orbit shift from r²SCAN in VASP, lined up by the atoms' potentials in each slab's middle, and followed to the interface along any field there.", "check_against_measurements": {"summary": "The barriers were compared with published measurements on 249 pairs, whatever face was measured and with a pair's two barriers related by its measured gap, and were 0.45 eV off for electrons and 0.53 for holes (root mean square), with the largest misses on wide gaps. Their differences between two substrates under one metal beat predicting none, though for electrons only narrowly without the gaps of over 5 eV, but those between two metals on one substrate didn't: they were 0.44 eV off against 0.38, though 70% of those measured at 0.2 eV or more had the right sign. The works were compared with those of 62 pairs, mostly from liquid drops on ceramics or glass and then raised by 28% (the median by which the solid metals' calculated surface energies exceed their liquids' measured surface tensions), and were 0.76 J/m² too high on average, most of all on nitrides, SiC and diamond, and their differences were worse than predicting none (1.04 against 0.54 J/m²). The dipole is unchecked. Where two metals' barriers were calculated to differ by 0.65 eV or more, the measured difference was typically a third of that, so a ranking of metals is the calculation's, and may not hold in real contacts. The 25 electron barriers that were calculated at 0.6 eV or less, with 1.5 eV or more for holes, were 0.5 eV too low on average. About a fifth of the library was added after this comparison: most of its magnets, ordered alloys and semimetals, every crystal of over 24 atoms, and those with Pr, Nd or a noble gas. Eleven electron barriers with those metals, seven of them Cr's, were then 0.77 eV off, or 0.43 without Cr on BN, which was 2.2 eV too low. Three more were stopped unfinished.", "properties": {"electron barrier": {"bar": "missed, with an error in a change of substrate of 0.63 eV, against a bar of 0.40 and 1.31 for predicting no change", "least_change_taken_as_resolved": "0.65 eV"}, "hole barrier": {"bar": "missed, with an error in a change of substrate of 0.80 eV, against a bar of 0.40 and 1.71 for predicting no change", "least_change_taken_as_resolved": "0.8 eV"}}, "failed": {"a barrier's change between two metals on one substrate": "an error of 0.44 eV, against a bar of 0.40 and 0.38 for predicting no change", "work of separation": "an error in a change of 1.04 J/m², against a bar of 0.45 and 0.54 for predicting no change"}}, "warnings": ["Nothing tests whether the two crystals would react, or whether this interface could be grown. Other faces, endings or oxygen contents can give very different values."], "caution": "Some of these results are doubtful; see the notes after them.", "substrate": {"formula": "CaSnO3", "space_group": "R-3", "lattice_lengths_A": [5.504, 5.504, 15.254], "face": "(0001)", "cells_in_the_ending": 1, "outer_planes_before_relaxing": "Ca, O₃ at 0.9 Å, Sn at 1.9 Å, Sn at 2.3 Å", "hse06_gap_eV": 4.8, "spin_orbit_coupling_included": true, "bare_ionisation_energy_eV": 5.34, "bare_electron_affinity_eV": 0.54}, "film": {"formula": "ScB2", "space_group": "P6/mmm", "lattice_lengths_A": [3.143, 3.143, 3.53], "face": "(0001)", "cells_in_the_ending": 1, "outer_planes_before_relaxing": "Sc, B₂ at 1.8 Å", "bare_work_function_eV": 4.07}, "fit": "3 cells of ScB₂(0001) on 1 of CaSnO₃(0001), with [01-10] along [1-210], in 26.2 Å² and 76 atoms; the film is strained by +1.1% and +1.1% in the plane and −0.2% along its normal", "values": {"electron_barrier_eV": -0.57, "hole_barrier_eV": 5.37, "work_of_separation_J_per_m2": 4.24, "shortest_distance_across_A": 2.08, "interface_dipole_eV": 4.1}, "standard_errors": {"electron_barrier_eV": 0.57, "hole_barrier_eV": 0.57}, "definitions": {"electron_barrier_eV": "The substrate's conduction edge less the Fermi level.", "hole_barrier_eV": "The Fermi level less the substrate's valence edge.", "work_of_separation_J_per_m2": "The energy to part the interface into two relaxed slabs, with the film still strained.", "shortest_distance_across_A": "The shortest distance between an atom of the substrate and one of the film.", "interface_dipole_eV": "How far joining raises the film's levels against the substrate's, from where a common vacuum level puts them.", "standard_errors": "Rough allowances for tied endings, a field in a slab or charge in r²SCAN's bands. They aren't statistical, and leave out the method's own error."}, "search": ["the learned potential PET-MAD, with D3's dispersion, relaxed 32 placings of 2 pairs of endings, and has a work of separation of 4.96 J/m² for this one", "CaSnO₃ ends, before relaxing and in one cell of its face, in Ca, O₃ at 0.9 Å, Sn at 1.9 Å, Sn at 2.3 Å", "ScB₂ ends, before relaxing and in one cell of its face, in Sc, B₂ at 1.8 Å"], "other_endings": [], "bonding": "shortest distance across 2.08 Å (Sc–O, the film's atom first); contacts within 1.17 times their covalent radii and 0.7 Å of both atoms' shortest: Sc–O 34.3 per nm² at 2.08–2.18 Å", "structure": {"cell_A": [[5.504, 0.0, 0.0], [-2.752, 4.766, 0.0], [0.0, 0.0, 48.0]], "symbols": "Ca O O O Sn Sn O O O Ca Ca O O O Sn Sn O O O Ca Ca O O O Sn Sn O O O Ca Ca O O O Sn Sn O O O Ca B B Sc B B Sc B B Sc B B Sc B B Sc B B Sc B B Sc B B Sc B B Sc B B Sc B B Sc B B Sc", "substrate_atoms": 40, "positions_from_the_learned_potential_A": [[-2.75, 4.77, 7.23], [1.07, 1.77, 7.9], [3.43, 0.04, 7.89], [3.75, 2.96, 7.9], [0.0, 3.18, 8.92], [2.75, 1.59, 9.13], [1.66, 3.0, 10.2], [-0.67, 4.7, 10.2], [-0.98, 1.83, 10.2], [-2.75, 4.76, 11.15], [-0.0, 3.18, 12.03], [3.88, 0.17, 12.97], [3.42, 3.27, 12.97], [0.96, 1.32, 12.97], [2.75, 1.59, 13.94], [0.0, 0.0, 14.32], [4.38, 1.42, 15.29], [2.09, 3.08, 15.29], [1.79, 0.26, 15.29], [-0.0, 3.18, 16.23], [2.75, 1.59, 17.11], [-1.63, 3.35, 18.05], [0.67, 1.68, 18.05], [0.96, 4.5, 18.05], [2.75, 4.77, 19.03], [0.0, 3.18, 19.41], [-1.12, 4.6, 20.38], [-0.67, 1.5, 20.38], [1.79, 3.44, 20.38], [2.74, 1.59, 21.12], [0.12, 0.01, 22.27], [1.45, 1.73, 23.06], [4.04, 0.14, 23.98], [-1.69, 3.26, 24.24], [0.07, 3.37, 23.05], [2.71, 1.58, 24.84], [1.93, 3.2, 27.46], [-0.98, 4.68, 27.5], [4.66, 1.43, 27.42], [-2.68, 4.67, 25.91], [2.79, 4.69, 40.77], [4.62, 1.51, 40.77], [0.95, 1.51, 39.17], [2.79, 4.69, 37.37], [4.62, 1.51, 37.37], [0.95, 1.52, 35.63], [2.79, 4.69, 33.86], [4.62, 1.52, 33.86], [0.95, 1.52, 32.11], [2.79, 4.69, 30.32], [4.62, 1.51, 30.39], [0.96, 1.55, 28.53], [2.79, 1.51, 40.77], [1.87, 3.1, 40.77], [3.7, 3.1, 39.17], [2.79, 1.51, 37.37], [1.87, 3.1, 37.37], [3.7, 3.1, 35.63], [2.79, 1.52, 33.86], [1.87, 3.1, 33.86], [3.7, 3.11, 32.11], [2.78, 1.51, 30.31], [1.87, 3.11, 30.39], [3.72, 3.07, 28.55], [0.03, 3.1, 40.77], [-0.88, 4.69, 40.77], [0.95, 4.69, 39.17], [0.04, 3.1, 37.37], [-0.88, 4.69, 37.37], [0.95, 4.69, 35.63], [0.04, 3.1, 33.86], [-0.88, 4.69, 33.86], [0.95, 4.69, 32.11], [0.03, 3.1, 30.31], [-0.89, 4.69, 30.4], [0.92, 4.7, 28.53]], "relaxed_positions_A": [[-2.75, 4.77, 7.23], [1.07, 1.77, 7.9], [3.43, 0.04, 7.89], [3.75, 2.96, 7.9], [0.0, 3.18, 8.92], [2.75, 1.59, 9.13], [1.66, 3.0, 10.2], [-0.67, 4.7, 10.2], [-0.98, 1.83, 10.2], [-2.75, 4.76, 11.15], [0.0, 3.18, 12.03], [3.88, 0.17, 12.97], [3.42, 3.27, 12.97], [0.96, 1.32, 12.97], [2.75, 1.59, 13.94], [0.0, 0.0, 14.32], [4.38, 1.42, 15.29], [2.09, 3.08, 15.29], [1.79, 0.26, 15.29], [0.0, 3.18, 16.23], [2.75, 1.59, 17.11], [-1.63, 3.35, 18.05], [0.67, 1.68, 18.05], [0.96, 4.5, 18.05], [2.75, 4.77, 19.03], [0.0, 3.18, 19.41], [-1.12, 4.6, 20.38], [-0.67, 1.5, 20.38], [1.79, 3.44, 20.38], [2.74, 1.58, 21.12], [0.11, 0.01, 22.31], [1.48, 1.72, 23.07], [4.04, 0.11, 24.03], [-1.68, 3.27, 24.28], [0.06, 3.34, 23.08], [2.73, 1.57, 24.87], [1.92, 3.19, 27.49], [-0.98, 4.68, 27.52], [4.65, 1.43, 27.45], [-2.68, 4.65, 25.94], [2.78, 4.69, 40.77], [4.62, 1.51, 40.77], [0.95, 1.51, 39.17], [2.78, 4.69, 37.37], [4.62, 1.51, 37.37], [0.95, 1.51, 35.62], [2.78, 4.69, 33.86], [4.62, 1.51, 33.86], [0.95, 1.51, 32.1], [2.78, 4.69, 30.35], [4.62, 1.51, 30.4], [0.96, 1.55, 28.54], [2.78, 1.51, 40.77], [1.86, 3.09, 40.77], [3.7, 3.1, 39.17], [2.78, 1.51, 37.37], [1.87, 3.1, 37.37], [3.7, 3.1, 35.62], [2.78, 1.51, 33.86], [1.87, 3.1, 33.86], [3.7, 3.1, 32.1], [2.78, 1.51, 30.33], [1.87, 3.11, 30.4], [3.72, 3.06, 28.55], [0.03, 3.1, 40.77], [-0.89, 4.68, 40.77], [0.95, 4.69, 39.17], [0.03, 3.1, 37.37], [-0.88, 4.69, 37.37], [0.95, 4.69, 35.62], [0.03, 3.1, 33.86], [-0.89, 4.69, 33.86], [0.95, 4.69, 32.1], [0.03, 3.1, 30.33], [-0.89, 4.69, 30.41], [0.91, 4.69, 28.54]], "largest_force_eV_per_A": 0.047}, "notes_on_the_results": {"known_limit": "The crystals have begun to react or mix, which the values include, where atoms have lost at least half of their shortest bonds to their own crystal and are bonded to the other: 3 O of CaSnO₃ (from Sn to Sc). Against measurements of liquid metals on crystals with a gap, this method's works of separation did worse than predicting no change. They are those of ideal, clean faces, and can be many times the measured ones, above all on diamond, SiC and nitrides. Our DFT code often warns that a k-mesh, which is shifted off Γ, lacks the crystal's symmetry. For 107 bulk crystals with that warning, the HSE06 gaps were within 0.1 eV of VASP's. Its effect on the slabs is untested.", "warnings": ["The Fermi level has reached r²SCAN's own conduction band, whose carriers hold it back, so the barriers are less sure. The edges are read just behind the relaxed atoms.", "A negative barrier's size isn't reliable, since the edges were corrected after the charge had settled, and the k-mesh misses the band's extremum. It means that there is little or no barrier, and that the other is about the gap.", "The interface has rearranged, moving an atom of O in CaSnO₃ by 2.1 Å. The work includes that, and another search could end elsewhere."]}, "run_times": ["structure search with the learned potential PET-MAD and D3 (76 atoms): 251 s on 16 vCPUs (AMD EPYC).", "r²SCAN+rVV10 potentials and edges of a bulk crystal in our DFT code (10 atoms): 6 s on 16 vCPUs (AMD EPYC).", "HSE06 band edges of a bulk crystal in our DFT code (10 atoms): 25 s on 16 vCPUs (Intel Xeon).", "r²SCAN+rVV10 relaxation of a slab in our DFT code (76 atoms): 412 s on 16 vCPUs (AMD EPYC).", "r²SCAN+rVV10 single point of a slab in our DFT code (76 atoms): 794 s on 16 vCPUs (Intel Xeon).", "r²SCAN+rVV10 relaxation of a slab in our DFT code, 2 runs (36 to 40 atoms): 37 s each on 16 vCPUs (AMD EPYC, Intel Xeon).", "r²SCAN+rVV10 single point of a slab in our DFT code, 2 runs (36 to 40 atoms): 33 to 48 s each on 16 vCPUs (AMD EPYC)."]}